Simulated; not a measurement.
{"material": "amorphous Si₉₀Al₁₀ oxynitride with 35% N", "family": "silicate, aluminate and oxynitride glasses", "design": {"Al": 10, "Mg": 0, "Sr": 0, "La": 0, "Y": 0, "Sc": 0, "Ta": 0, "Ti": 0, "nitrogen": 35}, "nominal_atomic_percent": {"Si": 33.84, "Al": 3.76, "O": 40.56, "N": 21.84}, "method": "One small cell of this glass, which a learned potential quenched from the melt. r²SCAN in the DFT code relaxed the atoms without spin, in a cell whose volume the potential had set, and HSE06 was run on the result. A gap lies between a cell's highest filled and lowest empty levels at Γ, so tail and defect states count. The formation energy is from the elements' crystals and O₂ and N₂ molecules, with no correction. The quench is many orders of magnitude faster than any real melt's, and the glass has no hydrogen or pores, so a deposited film may be denser or lighter. This composition may crystallise, unmix or lose nitrogen when it is really melted.", "check_against_measurements": "None of these values has been checked against measurements.", "atoms_in_the_cell": {"Al": 3, "N": 17, "O": 31, "Si": 26}, "shows_crystalline_order": false, "formation_energy_ev_per_atom": -2.195, "r2scan_gap_ev": 3.743, "hse06_gap_ev": 4.7, "relaxation": {"converged": true, "steps": 7, "energy_change_ev": -0.09, "largest_force_left_ev_per_angstrom": 0.031}, "structure_from_the_learned_potential": {"cubic_cell_side_angstrom": 9.925, "positions_angstrom": {"Al": [[0.294, 9.322, 2.562], [3.433, 0.413, 5.455], [3.178, 8.039, 6.738]], "N": [[5.54, 3.445, 7.461], [9.628, 9.095, 6.373], [3.855, 1.559, 8.923], [0.463, 5.844, 3.06], [8.408, 3.979, 7.798], [8.006, 6.504, 9.434], [7.387, 5.95, 2.37], [7.049, 1.821, 9.218], [2.389, 9.732, 6.75], [9.691, 7.687, 1.523], [1.967, 8.563, 2.634], [9.231, 0.405, 3.76], [3.04, 0.866, 1.228], [4.908, 1.092, 6.249], [8.59, 9.549, 9.715], [1.202, 0.261, 8.973], [6.852, 9.448, 4.945]], "O": [[7.475, 1.815, 6.496], [7.918, 2.303, 1.955], [9.765, 2.459, 9.466], [2.593, 6.15, 1.404], [0.33, 7.624, 8.665], [0.029, 3.121, 3.365], [5.884, 9.134, 9.831], [4.465, 7.617, 7.852], [5.811, 7.114, 4.072], [3.362, 8.622, 9.801], [4.168, 8.604, 5.294], [1.287, 4.22, 7.826], [6.772, 4.259, 0.388], [8.801, 7.77, 4.06], [4.847, 5.13, 2.495], [0.29, 1.861, 6.998], [0.176, 0.965, 1.577], [1.357, 4.432, 5.288], [3.011, 2.778, 6.572], [3.462, 3.731, 0.677], [6.476, 5.814, 7.204], [2.883, 0.846, 3.895], [5.414, 6.649, 0.309], [2.497, 4.1, 3.041], [5.932, 4.735, 4.873], [6.857, 9.548, 7.575], [8.997, 6.429, 6.791], [4.762, 9.25, 2.903], [3.751, 5.197, 6.481], [1.73, 7.04, 6.559], [5.414, 2.222, 1.383]], "Si": [[7.049, 0.084, 9.109], [6.844, 2.68, 0.782], [5.456, 8.645, 4.265], [0.251, 7.534, 7.007], [7.988, 5.682, 7.825], [9.209, 1.803, 2.807], [3.381, 4.793, 1.893], [7.123, 2.812, 7.757], [0.029, 3.169, 7.983], [5.391, 4.845, 6.455], [4.321, 2.196, 7.383], [6.843, 5.874, 0.649], [3.973, 2.171, 0.627], [6.471, 0.527, 6.277], [8.614, 9.209, 4.89], [1.435, 7.018, 2.142], [6.01, 5.649, 3.494], [1.046, 4.357, 3.712], [2.832, 0.236, 9.533], [9.844, 0.868, 9.853], [2.353, 4.276, 6.548], [8.891, 6.687, 2.827], [3.201, 9.807, 2.636], [0.868, 0.31, 7.182], [9.093, 7.839, 9.775], [4.814, 7.949, 9.381]]}}, "structure_relaxed_by_dft": {"cubic_cell_side_angstrom": 9.925, "positions_angstrom": {"Al": [[0.307, 9.339, 2.543], [3.415, 0.427, 5.462], [3.197, 8.058, 6.756]], "N": [[5.545, 3.444, 7.452], [9.646, 9.085, 6.377], [3.877, 1.549, 8.927], [0.451, 5.843, 3.056], [8.408, 3.981, 7.79], [8.006, 6.508, 9.432], [7.368, 5.955, 2.368], [7.035, 1.824, 9.213], [2.408, 9.75, 6.8], [9.681, 7.688, 1.533], [1.965, 8.56, 2.605], [9.218, 0.378, 3.75], [3.054, 0.862, 1.228], [4.909, 1.084, 6.255], [8.595, 9.564, 9.726], [1.199, 0.271, 8.993], [6.851, 9.427, 4.973]], "O": [[7.472, 1.806, 6.497], [7.916, 2.313, 1.962], [9.755, 2.477, 9.465], [2.579, 6.138, 1.393], [0.34, 7.635, 8.688], [0.005, 3.113, 3.404], [5.904, 9.116, 9.844], [4.528, 7.63, 7.823], [5.774, 7.124, 4.049], [3.377, 8.619, 9.756], [4.14, 8.621, 5.28], [1.284, 4.23, 7.81], [6.763, 4.257, 0.396], [8.758, 7.735, 4.082], [4.811, 5.13, 2.514], [0.304, 1.862, 7.005], [0.201, 0.992, 1.584], [1.386, 4.434, 5.27], [3.024, 2.788, 6.584], [3.487, 3.725, 0.651], [6.494, 5.822, 7.177], [2.824, 0.835, 3.904], [5.413, 6.629, 0.278], [2.456, 4.063, 2.985], [5.934, 4.739, 4.864], [6.868, 9.544, 7.591], [9.025, 6.424, 6.806], [4.764, 9.287, 2.919], [3.765, 5.201, 6.462], [1.741, 7.055, 6.582], [5.418, 2.206, 1.39]], "Si": [[7.048, 0.08, 9.119], [6.836, 2.674, 0.785], [5.439, 8.655, 4.275], [0.269, 7.532, 7.036], [7.993, 5.684, 7.812], [9.199, 1.797, 2.818], [3.365, 4.778, 1.864], [7.126, 2.808, 7.748], [0.032, 3.174, 7.973], [5.4, 4.837, 6.455], [4.328, 2.189, 7.386], [6.836, 5.87, 0.648], [3.985, 2.161, 0.62], [6.467, 0.517, 6.293], [8.605, 9.183, 4.904], [1.426, 7.016, 2.124], [5.985, 5.657, 3.496], [1.038, 4.346, 3.7], [2.841, 0.233, 9.522], [9.845, 0.891, 9.862], [2.366, 4.277, 6.543], [8.876, 6.691, 2.829], [3.203, 9.819, 2.647], [0.882, 0.316, 7.206], [9.093, 7.85, 9.776], [4.833, 7.952, 9.362]]}}, "run_times": ["a learned potential's quench at 7 K/ps in LAMMPS, 4 melts to a run, 4 runs (399 atoms): 4,782 to 5,198 s each on 4 vCPUs (AMD EPYC).", "a learned potential's quench of 6 small cells in LAMMPS (80 atoms): 205 s on 4 vCPUs (AMD EPYC).", "r²SCAN relaxation, 6 runs (77 to 80 atoms): 11 to 76 s each on 16 vCPUs (AMD EPYC, Intel Xeon).", "r²SCAN single point, 6 runs (77 to 80 atoms): 7 to 11 s each on 16 vCPUs (Intel Xeon).", "HSE06 single point, 6 runs (77 to 80 atoms): 17 to 34 s each on 16 vCPUs (Intel Xeon)."]}